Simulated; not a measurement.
{"material": "amorphous Si₈₁Ta₁₄Ti₅ oxide", "family": "silicate, aluminate and oxynitride glasses", "design": {"Al": 0, "Mg": 0, "Sr": 0, "La": 0, "Y": 0, "Sc": 0, "Ta": 14, "Ti": 5, "nitrogen": 0}, "nominal_atomic_percent": {"Si": 26.38, "Ta": 4.56, "Ti": 1.63, "O": 67.43}, "method": "One small cell of this glass, which a learned potential quenched from the melt. r²SCAN in the DFT code relaxed the atoms without spin, in a cell whose volume the potential had set, and HSE06 was run on the result. A gap lies between a cell's highest filled and lowest empty levels at Γ, so tail and defect states count. The formation energy is from the elements' crystals and O₂ and N₂ molecules, with no correction. The quench is many orders of magnitude faster than any real melt's, and the glass has no hydrogen or pores, so a deposited film may be denser or lighter. This composition may crystallise or unmix when it is really melted.", "check_against_measurements": "None of these values has been checked against measurements.", "atoms_in_the_cell": {"O": 54, "Si": 21, "Ta": 4, "Ti": 1}, "shows_crystalline_order": false, "formation_energy_ev_per_atom": -2.919, "r2scan_gap_ev": 4.054, "hse06_gap_ev": 5.444, "relaxation": {"converged": true, "steps": 14, "energy_change_ev": -0.198, "largest_force_left_ev_per_angstrom": 0.056}, "structure_from_the_learned_potential": {"cubic_cell_side_angstrom": 10.762, "positions_angstrom": {"O": [[8.422, 5.202, 10.317], [8.461, 7.847, 10.368], [4.608, 6.521, 2.606], [3.502, 0.569, 2.271], [9.479, 10.227, 10.282], [2.93, 8.468, 10.717], [4.434, 6.206, 0.087], [0.308, 6.56, 3.68], [4.888, 0.002, 8.617], [3.955, 2.269, 7.72], [9.535, 8.603, 2.721], [0.304, 10.522, 7.45], [8.738, 2.632, 5.67], [5.706, 1.807, 1.731], [5.921, 3.367, 3.919], [1.176, 6.522, 6.776], [8.609, 10.441, 6.46], [2.969, 6.716, 4.645], [7.304, 9.93, 8.689], [6.051, 9.806, 6.305], [9.791, 0.47, 3.721], [9.593, 6.364, 1.506], [10.32, 8.983, 5.432], [6.874, 6.609, 1.211], [1.072, 7.948, 1.697], [9.535, 8.56, 8.056], [1.27, 1.769, 3.062], [4.97, 8.02, 9.145], [7.725, 8.18, 4.969], [5.349, 10.214, 0.551], [2.388, 0.478, 8.706], [3.988, 1.577, 10.491], [9.755, 3.081, 3.296], [6.553, 3.867, 6.412], [5.617, 4.371, 1.492], [2.335, 4.142, 4.953], [10.131, 1.421, 1.274], [2.631, 4.488, 7.474], [3.163, 1.645, 4.881], [0.355, 8.201, 10.004], [6.878, 1.409, 7.218], [5.49, 5.778, 4.96], [8.646, 5.969, 7.51], [7.081, 10.231, 3.882], [8.5, 3.174, 8.205], [2.654, 6.593, 8.98], [0.425, 5.064, 8.855], [1.141, 10.37, 0.512], [8.021, 4.823, 4.408], [0.173, 1.47, 9.527], [5.054, 8.333, 4.406], [1.154, 2.162, 7.072], [10.535, 4.565, 5.356], [3.614, 3.088, 2.705]], "Si": [[9.612, 8.726, 9.655], [10.514, 7.345, 2.4], [9.944, 9.553, 6.88], [8.321, 6.507, 0.513], [6.378, 9.102, 4.868], [6.495, 4.515, 4.92], [1.724, 5.677, 8.069], [0.968, 0.995, 8.196], [5.236, 3.166, 2.474], [1.407, 8.769, 0.351], [4.506, 6.825, 4.181], [7.653, 2.763, 6.873], [7.138, 10.591, 7.21], [3.737, 7.301, 9.91], [10.435, 1.681, 2.849], [2.869, 1.733, 3.26], [3.83, 1.16, 8.912], [4.605, 0.805, 1.066], [9.29, 3.812, 4.669], [5.392, 5.947, 1.338], [10.611, 0.508, 0.051]], "Ta": [[1.311, 5.757, 5.053], [2.729, 2.883, 6.358], [9.272, 4.848, 8.663], [8.936, 9.581, 4.191]], "Ti": [[5.761, 9.583, 9.622]]}}, "structure_relaxed_by_dft": {"cubic_cell_side_angstrom": 10.762, "positions_angstrom": {"O": [[8.476, 5.24, 10.262], [8.41, 7.899, 10.329], [4.673, 6.649, 2.593], [3.522, 0.531, 2.303], [9.484, 10.259, 10.264], [2.901, 8.454, 10.713], [4.301, 6.114, 0.135], [0.283, 6.557, 3.646], [4.829, 10.607, 8.722], [3.983, 2.124, 7.77], [9.48, 8.608, 2.743], [0.24, 10.597, 7.417], [8.697, 2.641, 5.59], [5.703, 1.826, 1.79], [5.812, 3.383, 3.997], [1.246, 6.419, 6.757], [8.575, 10.456, 6.397], [2.965, 6.642, 4.57], [7.312, 10.019, 8.673], [6.023, 9.85, 6.328], [9.73, 0.481, 3.672], [9.538, 6.425, 1.475], [10.288, 8.984, 5.423], [6.819, 6.616, 1.08], [1.027, 7.987, 1.698], [9.509, 8.597, 8.041], [1.258, 1.706, 3.069], [5.079, 7.964, 9.334], [7.685, 8.205, 5.006], [5.446, 10.234, 0.594], [2.347, 0.413, 8.746], [3.981, 1.497, 10.539], [9.769, 3.101, 3.242], [6.595, 3.946, 6.423], [5.606, 4.39, 1.568], [2.264, 4.102, 5.022], [10.132, 1.451, 1.249], [2.797, 4.431, 7.521], [3.164, 1.648, 4.883], [0.31, 8.204, 10.005], [6.858, 1.459, 7.188], [5.511, 5.831, 4.941], [8.901, 5.919, 7.513], [7.039, 10.241, 3.908], [8.586, 3.163, 8.131], [2.724, 6.646, 8.896], [0.568, 4.981, 8.848], [1.126, 10.378, 0.475], [7.984, 4.808, 4.325], [0.168, 1.516, 9.517], [4.986, 8.379, 4.481], [1.232, 2.184, 7.101], [10.483, 4.595, 5.297], [3.568, 3.061, 2.686]], "Si": [[9.587, 8.763, 9.639], [10.475, 7.367, 2.396], [9.907, 9.585, 6.856], [8.294, 6.532, 0.445], [6.343, 9.122, 4.906], [6.486, 4.551, 4.912], [1.842, 5.612, 8.058], [0.965, 1.006, 8.203], [5.189, 3.175, 2.523], [1.373, 8.774, 0.338], [4.509, 6.865, 4.175], [7.674, 2.799, 6.838], [7.126, 10.639, 7.191], [3.743, 7.287, 9.947], [10.419, 1.678, 2.835], [2.855, 1.703, 3.262], [3.81, 1.052, 8.981], [4.646, 0.786, 1.123], [9.261, 3.82, 4.605], [5.362, 5.953, 1.335], [10.613, 0.536, 0.03]], "Ta": [[1.303, 5.731, 5.022], [2.827, 2.845, 6.401], [9.414, 4.782, 8.682], [8.878, 9.597, 4.197]], "Ti": [[5.856, 9.553, 9.698]]}}, "run_times": ["a learned potential's quench at 7 K/ps in LAMMPS, 4 melts to a run, 4 runs (399 atoms): 3,416 to 6,065 s each on 4 vCPUs (AMD EPYC).", "a learned potential's quench of 6 small cells in LAMMPS (80 atoms): 312 s on 4 vCPUs (AMD EPYC).", "r²SCAN relaxation, 6 runs (79 to 80 atoms): 34 to 112 s each on 16 vCPUs (AMD EPYC, Intel Xeon).", "r²SCAN single point, 6 runs (79 to 80 atoms): 6 to 11 s each on 16 vCPUs (AMD EPYC, Intel Xeon).", "HSE06 single point, 6 runs (79 to 80 atoms): 16 to 21 s each on 16 vCPUs (AMD EPYC, Intel Xeon)."]}